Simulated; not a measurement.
{"film": "amorphous In–Ga–Zn oxide (In:Ga:Zn = 1:3:2)", "defect": "an added N₂ molecule", "method": "Plane-wave PAW DFT in our DFT code, at the one k-point (¼, ¼, ¼) and at the film's own fixed lattice. r²SCAN found the structures, with the middle of a smooth cutoff at 330 eV in the searches and then at 540 eV. HSE06, DD-PBE0 and HISS are single points at those structures, at 510 eV. DD-PBE0 has 1/ε∞ = 0.294 of exact exchange, by the film's calculated ε∞, and HISS is a double range-separated hybrid. An even number of electrons was relaxed without spin, and then tested for a lower magnetic state in r²SCAN, but not in the hybrids. \"HSE06, relaxed\" is no single point, but has each structure converged again in HSE06. At each charge DFT relaxed starting structures about the site. Where a first round of those gave a form of the wanted sort, with an even number of electrons, a learned potential proposed more. The lowest form of that sort was taken, which needn't be the lowest in the cell. Where hops were searched, it then settled, step by step, into any lower minimum that it reaches with its charge kept, either over less than 0.2 eV or, if that minimum is no hop away, by a way no higher than its lowest hop. The film wasn't annealed about it. Only whole, neutral N₂ was searched. The first starts lay within about 3.5 Å of the chosen O, and were followed wherever they relaxed to. No dispersion correction was added, which would lower a molecule's energy in the film. Its turning and rattling are treated as harmonic vibrations, which is crude in a wide void. A formation energy counts from the free molecule at rest. A site that has no such form, as one that traps nothing, has no value. Two sites that lead to one form count once. Each quantity is over the sites that have it in all the methods shown, if there are at least four, and a method that lacks over a fifth of its sites isn't shown. Any groups are by the metals about the defect's anion, or for a level or a filling about the O that was taken out.", "film's_making": "The film is modelled by 8 cubic, periodic and stoichiometric cells of 168 atoms, with no surface and no hydrogen of their own. A learned potential cooled each from a melt, at 10 K/ps from 1,900 to 700 K, at no pressure. r²SCAN relaxed the cells to zero pressure, though a cube keeps a shear stress of about 1 GPa, and aged them: it put a vacancy (neutral, and +2) or a proton at each O, or a hydride beside each metal atom, relaxed, undid that and relaxed again, and kept any form that was over 0.04 eV lower with no O–O or metal–metal bond. A wider search can still find lower ones. A sputtered or ALD film isn't made so, and its structure may differ.", "known_errors": {"levels": "At 30 sites of ten such defects in three compositions, r²SCAN's search was repeated with up to twice the starts and other random shakes. Of their 55 forms, 51 kept their energy within 0.05 eV. The other four differed by 0.3 to 0.5 eV (20 to 35% of r²SCAN's mean gap), two each way, so a search can miss a lower form. In cells four times as large, relaxed again in r²SCAN at the lower cutoff and with no new search, 55 formation energies moved by 0.13 eV, and 39 levels by 0.12 (root mean squares; both about 9% of that gap). Those of charged added O, of two holes and of two trapped electrons moved by up to 0.5. At the same structures, 16 r²SCAN levels differed in VASP by 0.04 eV, and 47 formation energies by 0.08 (root mean squares; 3 and 6% of that gap)."}, "lab_check": {"levels": "No energy or level of this defect in an amorphous film was compared with a measurement, so those and their trends with composition are unchecked."}, "density_g/cm³": 5.48, "sites": "8 in 8 cells, each an O that was chosen beside its cell's widest void", "of_which_had_their_hops_searched,_and_so_could_settle_lower": 8, "mean_gap_eV": {"r²SCAN": 1.67, "HSE06": 2.83, "DD-PBE0": 3.97, "HISS": 3.77, "HSE06, relaxed": 2.89}, "the formation energy at charge 0, in eV": {"sites": 8, "mean": {"r²SCAN": 0.92, "HSE06": 1.31, "DD-PBE0": 1.27, "HISS": 1.19, "HSE06, relaxed": 1.31}, "standard_deviation": {"r²SCAN": 0.3, "HSE06": 0.33, "DD-PBE0": 0.32, "HISS": 0.33, "HSE06, relaxed": 0.33}, "least": {"r²SCAN": 0.54, "HSE06": 0.91, "DD-PBE0": 0.87, "HISS": 0.79, "HSE06, relaxed": 0.91}, "most": {"r²SCAN": 1.49, "HSE06": 1.94, "DD-PBE0": 1.9, "HISS": 1.83, "HSE06, relaxed": 1.96}}}